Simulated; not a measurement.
{"formula": "(NH4)2ZnF4", "space_group": "P2_1/c", "property": "effective masses", "method": {"name": "r²SCAN+rVV10 without spin–orbit coupling or phonons, as the bare bands' conductivity masses, averaged over each edge's carriers at 300 K", "program": "The DFT code and BoltzTraP2 26.3.1", "known_error": "In our tests against HSE06 with spin–orbit coupling, r²SCAN's mean masses were 8% off for the electrons of 12 semiconductors and 13% off for the holes of nine, which were mostly too light."}, "notes": ["The layers lie in the bc plane.", "A carrier's mass is the harmonic mean over directions.", "The distance to the next band is the least at one k-point, among the states within 0.1 eV of the edge.", "Values are capped at 50 mₑ. A heavier mass is only rough, and the interpolation's noise can make it far too light.", "Coordinates of k are in the reciprocal axes of the conventional cell.", "The remaining notes are on the crystal's structure and ground state.", "The gap in r²SCAN+rVV10 is typically 20 to 30% too narrow, by our tests."], "structure": {"cell": {"a": 7.232, "b": 5.786, "c": 5.73, "beta": 108.91}, "sites": [["N", "4e", 0.3086, 0.0057, 0.6277], ["H", "4e", 0.2054, 0.5885, 0.1764], ["H", "4e", 0.2933, 0.5258, 0.9457], ["H", "4e", 0.2843, 0.1802, 0.6421], ["H", "4e", 0.4487, 0.531, 0.2388], ["Zn", "2a", 0, 0, 0], ["F", "4e", 0.0169, 0.7319, 0.2389], ["F", "4e", 0.294, 0.0204, 0.1342]], "relaxed_in": "r²SCAN+rVV10", "starting_structure": "a guess, made by putting other elements into another crystal's structure, and relaxing or resizing it with learned potentials"}, "values": {"electron_mass_mₑ": 0.51, "electron_mass_within_layers_mₑ": 0.51, "electron_density_of_states_mass_mₑ": 0.5, "effective_density_of_conduction_states_at_300_K_per_cm3": 9e+18, "conduction_bottom_at": "Γ", "distance_to_the_next_conduction_band_eV": 2.87, "hole_mass_mₑ": 1.3, "hole_masses_by_direction_mₑ": {"along c": 0.87, "along b": 0.89, "normal to the bc plane": "over 50"}, "hole_mass_within_layers_mₑ": 0.88, "hole_density_of_states_mass_mₑ": 3.1, "effective_density_of_valence_states_at_300_K_per_cm3": 1.4e+20, "valence_top_at": "zone-boundary point k = (0.5, 0, 0)", "distance_to_the_next_valence_band_eV": 0.4}, "ground_state": {"method": "r²SCAN+rVV10", "program": "dft", "energy_above_hull_meV_per_atom": 0, "magnetic_order": "none"}, "notes_on_the_results": {"notes": ["The valence band comes within 0.02 eV of its top at Γ too.", "Holes, whose edge lies at the zone-boundary point k = (0.5, 0, 0): 0.87 mₑ along c, 0.89 along b and over 100000 normal to the bc plane, with a harmonic mean of 1.32. Within the layers the mass runs from 0.87 mₑ along c to 0.89 along b, with a harmonic mean of 0.88. Their band comes within 0.02 eV of that edge at Γ, where the gap counts as direct. Their density-of-states mass, with all bands and valleys, is 3.07 mₑ. At the edge's own wavevector, the next band lies 0.47 eV lower. Among the states within 0.1 eV of the edge, that vertical distance falls to about 0.40 eV."]}, "run_times": {"this_property": ["r²SCAN+rVV10 single point with band energies, 5 runs (30 atoms, 48 k-points): from 5 s (bands at 77 k-points) to 23 s (bands at 288 k-points) on 16 vCPUs, summing to 70 s.", "r²SCAN+rVV10 single point with band energies (30 atoms, 48 k-points, bands at 1 k-point): 12 s on 4 vCPUs (Intel Xeon).", "BoltzTraP2, band interpolation and Boltzmann transport (30 atoms, 3 bands, 590 irreducible k-points): 5 s on 4 vCPUs (AMD EPYC).", "Together these used 20 vCPU-minutes."]}}